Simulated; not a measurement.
{"material": "Pm-3m YMg(110) on Pmc2₁ AlGaN₂(100) [wurtzite (11-20)]", "family": "metals on semiconductors and insulators", "design": {"substrate": "AlGaN2", "film": "YMg", "fit": 1}, "method": "One abrupt interface between two stoichiometric slabs in vacuum, at 0 K, with the film strained to the substrate. Indices are on the axes of each space group's standard setting. Each crystal was relaxed beforehand in r²SCAN+rVV10 in VASP. The learned potential PET-MAD ranked its faces and endings, and with D3 chose the arrangement, and but for magnetic metals and some other magnets set the film's thinning and inner displacements and each slab's far face, which DFT holds as they are. r²SCAN+rVV10 in our DFT code (PAW, 480 eV, dipole correction) relaxed up to 6 Å on each side of the interface, and the same atoms of each slab alone, for up to three pairs of endings. The values are those of the pair with the highest work of separation less the cost of its two cuts, which is the potential's less what the bare slabs gain in DFT. Band edges are those of the unstrained bulk crystals in HSE06, plus any spin–orbit shift from r²SCAN in VASP, lined up by the atoms' potentials in each slab's middle, and followed to the interface along any field there.", "check_against_measurements": {"summary": "The barriers were compared with published measurements on 249 pairs, whatever face was measured and with a pair's two barriers related by its measured gap, and were 0.45 eV off for electrons and 0.53 for holes (root mean square), with the largest misses on wide gaps. Their differences between two substrates under one metal beat predicting none, though for electrons only narrowly without the gaps of over 5 eV, but those between two metals on one substrate didn't: they were 0.44 eV off against 0.38, though 70% of those measured at 0.2 eV or more had the right sign. The works were compared with those of 62 pairs, mostly from liquid drops on ceramics or glass and then raised by 28% (the median by which the solid metals' calculated surface energies exceed their liquids' measured surface tensions), and were 0.76 J/m² too high on average, most of all on nitrides, SiC and diamond, and their differences were worse than predicting none (1.04 against 0.54 J/m²). The dipole is unchecked. Where two metals' barriers were calculated to differ by 0.65 eV or more, the measured difference was typically a third of that, so a ranking of metals is the calculation's, and may not hold in real contacts. The 25 electron barriers that were calculated at 0.6 eV or less, with 1.5 eV or more for holes, were 0.5 eV too low on average. About a fifth of the library was added after this comparison: most of its magnets, ordered alloys and semimetals, every crystal of over 24 atoms, and those with Pr, Nd or a noble gas. Eleven electron barriers with those metals, seven of them Cr's, were then 0.77 eV off, or 0.43 without Cr on BN, which was 2.2 eV too low. Three more were stopped unfinished.", "properties": {"electron barrier": {"bar": "missed, with an error in a change of substrate of 0.63 eV, against a bar of 0.40 and 1.31 for predicting no change", "least_change_taken_as_resolved": "0.65 eV"}, "hole barrier": {"bar": "missed, with an error in a change of substrate of 0.80 eV, against a bar of 0.40 and 1.71 for predicting no change", "least_change_taken_as_resolved": "0.8 eV"}}, "failed": {"a barrier's change between two metals on one substrate": "an error of 0.44 eV, against a bar of 0.40 and 0.38 for predicting no change", "work of separation": "an error in a change of 1.04 J/m², against a bar of 0.45 and 0.54 for predicting no change"}}, "known_limit": "Against measurements of liquid metals on crystals with a gap, this method's works of separation did worse than predicting no change. They are those of ideal, clean faces, and can be many times the measured ones, above all on diamond, SiC and nitrides.", "warnings": ["Under this face, AlGaN₂'s ordered cell has planes with unlike shares of Ga and Al, where a random alloy's are alike. So its bare levels and the values belong to this ordering and ending, and needn't be the alloy's.", "AlGaN₂ is a small ordered cell, which stands for a crystal whose mixed atoms are usually disordered. Its gap and band edges may differ from a random one's by a few tenths of an eV.", "Nothing tests how far the two crystals would react in time, or whether this interface could be grown. Other faces, endings or oxygen contents can give very different values."], "substrate": {"formula": "AlGaN2", "space_group": "Pmc2_1", "lattice_lengths_A": [3.141, 5.435, 5.088], "face": "(100)", "cells_in_the_ending": 1, "outer_planes_before_relaxing": "Ga₂N₂, Al₂N₂ at 1.6 Å", "on_the_relaxed_bare_face": "each element's outermost atom lies at a depth of 0.0 Å for N, 0.2 Å for Ga and 1.5 Å for Al", "hse06_gap_eV": 4.39, "r2scan_rvv10_gap_without_spin_orbit_coupling_eV": 3.55, "spin_orbit_coupling_included": true, "bare_ionisation_energy_eV": 6.97, "bare_electron_affinity_eV": 2.58}, "film": {"formula": "YMg", "space_group": "Pm-3m", "lattice_lengths_A": [3.802, 3.802, 3.802], "face": "(110)", "cells_in_the_ending": 1, "outer_planes_before_relaxing": "YMg, YMg at 2.7 Å", "on_the_relaxed_bare_face": "each element's outermost atom lies at a depth of 0.0 Å for Mg and 0.2 Å for Y", "note": "The lattice lengths are the unstrained crystal's, and the bare levels the strained film's.", "bare_work_function_eV": 3.7}, "fit": "4 cells of YMg(110) on 3 of AlGaN₂(100), with [1-10] along [010], in 83.0 Å² and 184 atoms; the film is strained by +1.1% and +0.4% in the plane and −0.1% along its normal", "values": {"electron_barrier_eV": 1.88, "hole_barrier_eV": 2.5, "work_of_separation_J_per_m2": 2.46, "shortest_distance_across_A": 2.24, "interface_dipole_eV": -0.77}, "standard_errors": {}, "definitions": {"electron_barrier_eV": "The substrate's conduction edge less the Fermi level.", "hole_barrier_eV": "The Fermi level less the substrate's valence edge.", "work_of_separation_J_per_m2": "The energy to part the interface into two relaxed slabs, with the film still strained.", "shortest_distance_across_A": "The shortest distance between an atom of the substrate and one of the film.", "interface_dipole_eV": "How far joining raises the film's levels against the substrate's, from where a common vacuum level puts them."}, "search": ["the learned potential PET-MAD, with D3's dispersion, relaxed 32 placings of 2 pairs of endings, and has a work of separation of 2.47 J/m² for this one", "AlGaN₂ ends, before relaxing and in one cell of its face, in Ga₂N₂, Al₂N₂ at 1.6 Å", "YMg ends, before relaxing and in one cell of its face, in YMg, YMg at 2.7 Å", "AlGaN₂'s indices are on its ordered cell's axes, and its (100) is the (11-20) face of its parent wurtzite"], "other_endings": ["in the same DFT with AlGaN₂ ending in Al₂N₂, Ga₂N₂ at 1.6 Å, which ranks 0.49 J/m² behind: electron barrier 1.45 eV, hole barrier 2.94 eV, dipole −0.04 eV and work of separation 1.96 J/m², with a bare ionisation energy of 6.69 eV for AlGaN₂ and Mg–N nearest across (its joined cell's furthest atom, of Y, moved 0.65 Å)"], "bonding": "shortest distance across 2.24 Å (Y–N, the film's atom first); contacts within 1.17 times their covalent radii and 0.7 Å of both atoms' shortest: Y–N 7.2 per nm² at 2.24–2.52 Å, Mg–N 4.8 per nm² at 2.27–2.29 Å, Mg–Ga 7.2 per nm² at 2.57–2.78 Å, Y–Ga 7.2 per nm² at 2.77–2.91 Å", "structure": {"cell_A": [[0.0, 5.435, 0.0], [-15.263, 0.0, 0.0], [0.0, 0.0, 43.2]], "symbols": "Al Al N N Ga Ga N N Al Al N N Ga Ga N N Al Al N N Ga Ga N N Al Al N N Ga Ga N N Al Al N N Ga Ga N N Al Al N N Ga Ga N N Al Al N N Ga Ga N N Al Al N N Ga Ga N N Al Al N N Ga Ga N N Al Al N N Ga Ga N N Al Al N N Ga Ga N N Al Al N N Ga Ga N N Al Al N N Ga Ga N N Al Al N N Ga Ga N N Al Al N N Ga Ga N N Al Al N N Ga Ga N N Al Al N N Ga Ga N N Al Al N N Ga Ga N N Y Mg Y Mg Y Mg Y Mg Y Mg Y Mg Y Mg Y Mg Y Mg Y Mg Y Mg Y Mg Y Mg Y Mg Y Mg Y Mg Y Mg Y Mg Y Mg Y Mg", "substrate_atoms": 144, "positions_from_the_learned_potential_A": [[-7.73, 3.44, 6.85], [-5.18, 1.99, 6.85], [-9.49, 3.59, 6.63], [-6.94, 1.84, 6.63], [-5.08, 4.53, 8.15], [-7.62, 0.9, 8.15], [-7.04, 4.5, 8.2], [-9.58, 0.94, 8.2], [-7.63, 3.61, 9.79], [-5.09, 1.82, 9.79], [-9.53, 3.59, 9.77], [-6.98, 1.84, 9.77], [-5.08, 4.52, 11.34], [-7.63, 0.91, 11.34], [-7.04, 4.49, 11.35], [-9.59, 0.94, 11.35], [-7.63, 3.62, 12.91], [-5.09, 1.82, 12.91], [-9.52, 3.58, 12.91], [-6.98, 1.85, 12.91], [-5.09, 4.52, 14.48], [-7.63, 0.92, 14.48], [-7.05, 4.49, 14.48], [-9.6, 0.94, 14.48], [-7.63, 3.62, 16.05], [-5.09, 1.82, 16.05], [-9.52, 3.58, 16.05], [-6.98, 1.85, 16.05], [-5.09, 4.52, 17.62], [-7.63, 0.92, 17.62], [-7.05, 4.49, 17.62], [-9.6, 0.94, 17.62], [-7.64, 3.62, 19.17], [-5.09, 1.82, 19.19], [-9.53, 3.59, 19.2], [-6.98, 1.86, 19.2], [-5.09, 4.53, 20.74], [-7.63, 0.92, 20.75], [-7.04, 4.51, 20.71], [-9.59, 0.97, 20.79], [-7.65, 3.65, 22.24], [-5.09, 1.83, 22.37], [-9.54, 3.65, 22.31], [-6.99, 1.89, 22.33], [-5.14, 4.59, 23.85], [-7.62, 0.97, 23.92], [-7.09, 4.56, 23.74], [-9.67, 1.15, 24.04], [-2.64, 3.44, 6.85], [-0.09, 1.99, 6.85], [-4.4, 3.59, 6.63], [-1.85, 1.84, 6.63], [-15.25, 4.53, 8.15], [-2.53, 0.9, 8.15], [-1.95, 4.5, 8.2], [-4.49, 0.94, 8.2], [-2.54, 3.61, 9.79], [-15.26, 1.82, 9.79], [-4.44, 3.59, 9.77], [-1.89, 1.84, 9.77], [-15.26, 4.52, 11.34], [-2.54, 0.91, 11.34], [-1.96, 4.49, 11.35], [-4.5, 0.94, 11.35], [-2.54, 3.62, 12.91], [-0.0, 1.82, 12.91], [-4.43, 3.58, 12.91], [-1.89, 1.85, 12.91], [-0.0, 4.52, 14.48], [-2.55, 0.92, 14.48], [-1.96, 4.49, 14.48], [-4.51, 0.94, 14.48], [-2.54, 3.62, 16.05], [-0.0, 1.82, 16.05], [-4.43, 3.58, 16.05], [-1.89, 1.85, 16.05], [-0.0, 4.52, 17.62], [-2.55, 0.92, 17.62], [-1.96, 4.49, 17.62], [-4.51, 0.94, 17.62], [-2.54, 3.61, 19.19], [-0.01, 1.81, 19.17], [-4.43, 3.58, 19.2], [-1.9, 1.84, 19.2], [-15.26, 4.52, 20.75], [-2.57, 0.88, 20.73], [-1.96, 4.47, 20.79], [-4.52, 0.95, 20.79], [-2.53, 3.57, 22.34], [-0.02, 1.79, 22.24], [-4.42, 3.6, 22.35], [-1.9, 1.79, 22.31], [-15.25, 4.46, 23.93], [-2.44, 0.79, 23.89], [-2.04, 4.29, 24.04], [-4.47, 1.05, 24.01], [-12.81, 3.44, 6.85], [-10.27, 1.99, 6.85], [-14.57, 3.59, 6.63], [-12.03, 1.84, 6.63], [-10.17, 4.53, 8.15], [-12.71, 0.9, 8.15], [-12.12, 4.5, 8.2], [-14.67, 0.94, 8.2], [-12.72, 3.61, 9.79], [-10.17, 1.82, 9.79], [-14.61, 3.59, 9.77], [-12.07, 1.84, 9.77], [-10.17, 4.52, 11.34], [-12.72, 0.91, 11.34], [-12.13, 4.49, 11.35], [-14.68, 0.94, 11.35], [-12.72, 3.62, 12.91], [-10.18, 1.82, 12.91], [-14.61, 3.58, 12.91], [-12.06, 1.85, 12.91], [-10.18, 4.52, 14.48], [-12.72, 0.92, 14.48], [-12.14, 4.49, 14.48], [-14.68, 0.94, 14.48], [-12.72, 3.62, 16.05], [-10.18, 1.82, 16.05], [-14.61, 3.58, 16.05], [-12.06, 1.85, 16.05], [-10.18, 4.52, 17.62], [-12.72, 0.92, 17.62], [-12.14, 4.49, 17.62], [-14.68, 0.94, 17.62], [-12.72, 3.62, 19.19], [-10.17, 1.83, 19.19], [-14.61, 3.58, 19.2], [-12.06, 1.85, 19.2], [-10.2, 4.55, 20.74], [-12.72, 0.9, 20.74], [-12.15, 4.49, 20.79], [-14.67, 0.93, 20.71], [-12.72, 3.6, 22.37], [-10.16, 1.87, 22.34], [-14.62, 3.55, 22.33], [-12.05, 1.84, 22.35], [-10.08, 4.65, 23.9], [-12.77, 0.85, 23.85], [-12.11, 4.39, 24.01], [-14.72, 0.88, 23.75], [-3.53, 2.72, 36.41], [-5.43, 0.01, 36.57], [-3.53, 0.01, 33.9], [-5.43, 2.73, 33.83], [-3.52, 2.73, 31.2], [-5.43, 0.01, 31.2], [-3.54, 0.02, 28.62], [-5.39, 2.75, 28.37], [-3.53, 2.81, 25.43], [-5.55, 0.56, 26.0], [-7.34, 2.72, 36.41], [-9.25, 0.01, 36.57], [-7.34, 0.01, 33.9], [-9.25, 2.73, 33.83], [-7.34, 2.73, 31.2], [-9.25, 0.01, 31.2], [-7.32, 0.07, 28.67], [-9.29, 2.72, 28.39], [-7.37, 3.35, 25.61], [-9.16, 0.39, 26.12], [-11.16, 2.72, 36.41], [-13.07, 0.01, 36.57], [-11.16, 0.01, 33.9], [-13.06, 2.73, 33.83], [-11.16, 2.73, 31.2], [-13.06, 0.01, 31.2], [-11.17, 5.41, 28.62], [-13.02, 2.69, 28.37], [-11.16, 2.63, 25.44], [-13.19, 4.88, 26.0], [-14.97, 2.72, 36.41], [-1.62, 0.01, 36.57], [-14.98, 0.01, 33.9], [-1.61, 2.73, 33.83], [-14.97, 2.73, 31.2], [-1.62, 0.01, 31.2], [-14.95, 5.37, 28.67], [-1.66, 2.71, 28.38], [-15.0, 2.09, 25.61], [-1.54, 5.05, 26.12]], "relaxed_positions_A": [[-7.73, 3.44, 6.85], [-5.18, 1.99, 6.85], [-9.49, 3.59, 6.63], [-6.94, 1.84, 6.63], [-5.08, 4.53, 8.15], [-7.62, 0.9, 8.15], [-7.04, 4.5, 8.2], [-9.58, 0.94, 8.2], [-7.63, 3.61, 9.79], [-5.09, 1.82, 9.79], [-9.53, 3.59, 9.77], [-6.98, 1.84, 9.77], [-5.08, 4.52, 11.34], [-7.63, 0.91, 11.34], [-7.04, 4.49, 11.35], [-9.59, 0.94, 11.35], [-7.63, 3.62, 12.91], [-5.09, 1.82, 12.91], [-9.52, 3.58, 12.91], [-6.98, 1.85, 12.91], [-5.09, 4.52, 14.48], [-7.63, 0.92, 14.48], [-7.05, 4.49, 14.48], [-9.6, 0.94, 14.48], [-7.63, 3.62, 16.05], [-5.09, 1.82, 16.05], [-9.52, 3.58, 16.05], [-6.98, 1.85, 16.05], [-5.09, 4.52, 17.62], [-7.63, 0.92, 17.62], [-7.05, 4.49, 17.62], [-9.6, 0.94, 17.62], [-7.64, 3.62, 19.17], [-5.09, 1.82, 19.21], [-9.53, 3.59, 19.19], [-6.98, 1.85, 19.19], [-5.1, 4.53, 20.75], [-7.63, 0.91, 20.77], [-7.04, 4.5, 20.71], [-9.59, 0.96, 20.79], [-7.65, 3.63, 22.25], [-5.08, 1.84, 22.41], [-9.53, 3.63, 22.3], [-6.98, 1.87, 22.34], [-5.12, 4.54, 23.88], [-7.6, 0.95, 23.96], [-7.08, 4.55, 23.73], [-9.67, 1.13, 24.07], [-2.64, 3.44, 6.85], [-0.09, 1.99, 6.85], [-4.4, 3.59, 6.63], [-1.85, 1.84, 6.63], [-15.25, 4.53, 8.15], [-2.53, 0.9, 8.15], [-1.95, 4.5, 8.2], [-4.49, 0.94, 8.2], [-2.54, 3.61, 9.79], [-15.26, 1.82, 9.79], [-4.44, 3.59, 9.77], [-1.89, 1.84, 9.77], [-15.26, 4.52, 11.34], [-2.54, 0.91, 11.34], [-1.96, 4.49, 11.35], [-4.5, 0.94, 11.35], [-2.54, 3.62, 12.91], [-0.0, 1.82, 12.91], [-4.43, 3.58, 12.91], [-1.89, 1.85, 12.91], [-0.0, 4.52, 14.48], [-2.55, 0.92, 14.48], [-1.96, 4.49, 14.48], [-4.51, 0.94, 14.48], [-2.54, 3.62, 16.05], [-0.0, 1.82, 16.05], [-4.43, 3.58, 16.05], [-1.89, 1.85, 16.05], [-0.0, 4.52, 17.62], [-2.55, 0.92, 17.62], [-1.96, 4.49, 17.62], [-4.51, 0.94, 17.62], [-2.54, 3.61, 19.2], [-0.01, 1.82, 19.17], [-4.43, 3.59, 19.19], [-1.9, 1.84, 19.19], [-15.26, 4.52, 20.77], [-2.57, 0.89, 20.75], [-1.96, 4.47, 20.79], [-4.52, 0.95, 20.8], [-2.54, 3.58, 22.37], [-0.02, 1.8, 22.25], [-4.42, 3.61, 22.32], [-1.9, 1.81, 22.3], [-15.23, 4.49, 23.96], [-2.41, 0.83, 23.93], [-2.04, 4.31, 24.07], [-4.46, 1.07, 24.04], [-12.81, 3.44, 6.85], [-10.27, 1.99, 6.85], [-14.57, 3.59, 6.63], [-12.03, 1.84, 6.63], [-10.17, 4.53, 8.15], [-12.71, 0.9, 8.15], [-12.12, 4.5, 8.2], [-14.67, 0.94, 8.2], [-12.72, 3.61, 9.79], [-10.17, 1.82, 9.79], [-14.61, 3.59, 9.77], [-12.07, 1.84, 9.77], [-10.17, 4.52, 11.34], [-12.72, 0.91, 11.34], [-12.13, 4.49, 11.35], [-14.68, 0.94, 11.35], [-12.72, 3.62, 12.91], [-10.18, 1.82, 12.91], [-14.61, 3.58, 12.91], [-12.06, 1.85, 12.91], [-10.18, 4.52, 14.48], [-12.72, 0.92, 14.48], [-12.14, 4.49, 14.48], [-14.68, 0.94, 14.48], [-12.72, 3.62, 16.05], [-10.18, 1.82, 16.05], [-14.61, 3.58, 16.05], [-12.06, 1.85, 16.05], [-10.18, 4.52, 17.62], [-12.72, 0.92, 17.62], [-12.14, 4.49, 17.62], [-14.68, 0.94, 17.62], [-12.72, 3.61, 19.21], [-10.17, 1.82, 19.2], [-14.61, 3.58, 19.19], [-12.06, 1.85, 19.19], [-10.2, 4.55, 20.75], [-12.73, 0.91, 20.75], [-12.15, 4.48, 20.8], [-14.68, 0.93, 20.71], [-12.71, 3.6, 22.41], [-10.17, 1.86, 22.37], [-14.61, 3.56, 22.34], [-12.06, 1.83, 22.32], [-10.05, 4.6, 23.93], [-12.75, 0.9, 23.88], [-12.09, 4.37, 24.04], [-14.71, 0.88, 23.73], [-3.47, 2.71, 36.52], [-5.38, -0.0, 36.68], [-3.47, 0.0, 34.02], [-5.37, 2.72, 33.94], [-3.47, 2.72, 31.31], [-5.37, -0.0, 31.31], [-3.48, 0.01, 28.73], [-5.34, 2.76, 28.47], [-3.48, 2.84, 25.52], [-5.4, 0.5, 26.03], [-7.29, 2.71, 36.52], [-9.19, -0.0, 36.68], [-7.29, 0.0, 34.02], [-9.19, 2.72, 33.94], [-7.28, 2.72, 31.31], [-9.19, -0.0, 31.31], [-7.26, 0.08, 28.72], [-9.23, 2.74, 28.48], [-7.33, 3.34, 25.6], [-9.19, 0.32, 26.15], [-11.1, 2.71, 36.52], [-13.01, -0.0, 36.68], [-11.1, 0.0, 34.02], [-13.0, 2.72, 33.94], [-11.1, 2.72, 31.31], [-13.01, -0.0, 31.31], [-11.11, 5.42, 28.73], [-12.97, 2.68, 28.47], [-11.12, 2.59, 25.52], [-13.03, 4.94, 26.03], [-14.92, 2.71, 36.52], [-1.56, -0.0, 36.68], [-14.92, 0.0, 34.02], [-1.56, 2.72, 33.94], [-14.91, 2.72, 31.31], [-1.56, -0.0, 31.31], [-14.89, 5.36, 28.72], [-1.6, 2.7, 28.48], [-14.96, 2.09, 25.6], [-1.56, 5.12, 26.15]], "largest_force_eV_per_A": 0.067}, "run_times": ["structure search with the learned potential PET-MAD and D3 (184 atoms): 360 s on 16 vCPUs (Intel Xeon).", "r²SCAN+rVV10 potentials and edges of a bulk crystal in our DFT code (8 atoms): 5 s on 16 vCPUs (AMD EPYC).", "HSE06 band edges of a bulk crystal in our DFT code (8 atoms): 7 s on 16 vCPUs (AMD EPYC).", "r²SCAN+rVV10 relaxation of a slab in our DFT code, 5 runs (40 to 184 atoms): 79 to 1,637 s each on 16 vCPUs (AMD EPYC, Intel Xeon).", "r²SCAN+rVV10 single point of a slab in our DFT code, 5 runs (40 to 184 atoms): 85 to 509 s each on 16 vCPUs (AMD EPYC, Intel Xeon)."]}